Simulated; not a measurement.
{"material": "amorphous Si₈₆Al₈Ti₆ oxynitride with 29% N", "family": "silicate, aluminate and oxynitride glasses", "design": {"Al": 8, "Mg": 0, "Sr": 0, "La": 0, "Y": 0, "Sc": 0, "Ta": 0, "Ti": 6, "nitrogen": 29}, "nominal_atomic_percent": {"Si": 31.71, "Al": 2.95, "Ti": 2.21, "O": 44.82, "N": 18.31}, "method": "One small cell of this glass, which a learned potential quenched from the melt. r²SCAN in the DFT code relaxed the atoms without spin, in a cell whose volume the potential had set, and HSE06 was run on the result. A gap lies between a cell's highest filled and lowest empty levels at Γ, so tail and defect states count. The formation energy is from the elements' crystals and O₂ and N₂ molecules, with no correction. The quench is many orders of magnitude faster than any real melt's, and the glass has no hydrogen or pores, so a deposited film may be denser or lighter. This composition may crystallise, unmix or lose nitrogen when it is really melted.", "check_against_measurements": "None of these values has been checked against measurements.", "atoms_in_the_cell": {"Al": 3, "N": 15, "O": 36, "Si": 26, "Ti": 1}, "shows_crystalline_order": false, "formation_energy_ev_per_atom": -2.319, "r2scan_gap_ev": 3.222, "hse06_gap_ev": 4.466, "relaxation": {"converged": true, "steps": 6, "energy_change_ev": -0.099, "largest_force_left_ev_per_angstrom": 0.037}, "structure_from_the_learned_potential": {"cubic_cell_side_angstrom": 10.211, "positions_angstrom": {"Al": [[3.495, 8.145, 6.389], [5.628, 0.644, 1.437], [8.293, 0.129, 0.89]], "N": [[1.87, 0.747, 3.24], [2.143, 5.028, 4.309], [4.878, 0.793, 10.01], [8.423, 8.816, 9.928], [9.9, 7.01, 5.066], [8.783, 0.678, 8.351], [3.521, 1.398, 8.053], [9.96, 0.835, 1.28], [8.473, 5.844, 9.328], [6.174, 6.841, 8.839], [6.521, 4.885, 7.239], [1.859, 7.274, 6.251], [2.402, 1.501, 0.671], [3.941, 8.693, 8.2], [4.341, 0.7, 2.74]], "O": [[3.574, 3.575, 9.856], [5.357, 7.681, 2.934], [1.044, 4.864, 9.575], [7.94, 0.148, 5.92], [3.463, 5.926, 2.101], [7.016, 2.273, 7.288], [7.866, 8.104, 3.672], [7.217, 7.039, 1.254], [0.383, 9.676, 5.719], [0.374, 4.642, 5.967], [6.055, 10.097, 7.716], [4.787, 6.944, 6.296], [3.419, 6.067, 9.04], [9.901, 1.919, 6.256], [3.197, 3.273, 2.615], [9.307, 0.656, 3.835], [9.781, 8.259, 7.625], [6.602, 3.938, 9.896], [0.782, 1.935, 8.951], [7.225, 1.649, 1.004], [7.605, 5.615, 4.071], [2.918, 8.483, 2.697], [9.05, 3.709, 0.623], [0.288, 2.816, 3.326], [9.249, 3.583, 8.256], [2.586, 3.956, 7.583], [7.425, 7.231, 6.161], [4.38, 7.82, 0.533], [4.992, 4.798, 3.819], [6.861, 3.342, 4.917], [6.875, 9.603, 1.826], [2.347, 2.301, 5.641], [6.928, 3.836, 2.295], [0.786, 9.689, 9.477], [4.71, 3.076, 6.289], [3.524, 9.386, 5.111]], "Si": [[0.271, 1.23, 2.862], [6.265, 3.403, 6.423], [9.637, 4.554, 9.526], [6.953, 5.132, 8.857], [3.45, 4.762, 3.256], [3.292, 2.631, 6.905], [9.746, 2.075, 7.923], [4.595, 0.049, 8.465], [3.986, 7.457, 2.066], [7.714, 7.29, 9.929], [0.381, 8.125, 6.208], [2.615, 4.65, 9.048], [2.989, 1.685, 2.297], [9.551, 9.349, 8.786], [8.235, 6.941, 4.76], [6.178, 6.566, 6.938], [1.136, 5.992, 5.349], [4.395, 7.377, 9.178], [3.188, 9.852, 3.607], [7.369, 0.701, 7.34], [0.937, 0.919, 0.052], [7.495, 3.281, 0.908], [6.837, 8.071, 2.452], [3.598, 1.925, 9.719], [6.57, 4.417, 3.742], [9.428, 0.538, 5.421]], "Ti": [[1.127, 3.415, 4.851]]}}, "structure_relaxed_by_dft": {"cubic_cell_side_angstrom": 10.211, "positions_angstrom": {"Al": [[3.489, 8.142, 6.402], [5.615, 0.621, 1.449], [8.305, 0.123, 0.878]], "N": [[1.867, 0.745, 3.268], [2.183, 5.085, 4.288], [4.876, 0.806, 10.016], [8.429, 8.809, 9.927], [9.892, 7.003, 5.08], [8.776, 0.683, 8.362], [3.522, 1.415, 8.055], [9.962, 0.826, 1.298], [8.469, 5.841, 9.325], [6.171, 6.837, 8.844], [6.5, 4.881, 7.244], [1.849, 7.273, 6.265], [2.403, 1.475, 0.679], [3.925, 8.703, 8.212], [4.322, 0.687, 2.728]], "O": [[3.552, 3.573, 9.875], [5.351, 7.694, 2.934], [1.043, 4.866, 9.57], [7.94, 0.137, 5.934], [3.495, 5.919, 2.064], [7.002, 2.264, 7.286], [7.874, 8.103, 3.665], [7.21, 7.043, 1.242], [0.384, 9.665, 5.763], [0.394, 4.629, 5.881], [6.054, 10.084, 7.721], [4.772, 6.922, 6.32], [3.418, 6.072, 9.055], [9.905, 1.909, 6.285], [3.185, 3.262, 2.645], [9.319, 0.662, 3.869], [9.752, 8.222, 7.641], [6.598, 3.934, 9.903], [0.759, 1.97, 8.981], [7.233, 1.642, 0.977], [7.597, 5.626, 4.052], [2.912, 8.46, 2.721], [9.061, 3.699, 0.597], [0.289, 2.836, 3.287], [9.24, 3.602, 8.227], [2.603, 3.983, 7.583], [7.405, 7.23, 6.149], [4.393, 7.847, 0.539], [5.012, 4.791, 3.799], [6.88, 3.342, 4.92], [6.887, 9.598, 1.819], [2.349, 2.322, 5.634], [6.955, 3.813, 2.297], [0.781, 9.712, 9.445], [4.708, 3.084, 6.275], [3.525, 9.385, 5.125]], "Si": [[0.266, 1.241, 2.883], [6.265, 3.397, 6.414], [9.646, 4.556, 9.508], [6.937, 5.13, 8.862], [3.471, 4.768, 3.229], [3.287, 2.65, 6.899], [9.74, 2.082, 7.933], [4.594, 0.061, 8.472], [3.983, 7.458, 2.063], [7.712, 7.289, 9.916], [0.366, 8.108, 6.228], [2.619, 4.653, 9.055], [2.967, 1.668, 2.311], [9.552, 9.345, 8.778], [8.233, 6.938, 4.76], [6.17, 6.562, 6.943], [1.149, 6.005, 5.324], [4.373, 7.39, 9.192], [3.191, 9.838, 3.616], [7.363, 0.695, 7.346], [0.932, 0.923, 0.06], [7.514, 3.274, 0.898], [6.834, 8.065, 2.45], [3.587, 1.924, 9.719], [6.584, 4.41, 3.741], [9.438, 0.535, 5.457]], "Ti": [[1.192, 3.441, 4.781]]}}, "run_times": ["a learned potential's quench at 7 K/ps in LAMMPS, 4 melts to a run, 4 runs (399 to 404 atoms): 4,977 to 5,112 s each on 4 vCPUs (AMD EPYC).", "a learned potential's quench of 6 small cells in LAMMPS (79 atoms): 254 s on 4 vCPUs (AMD EPYC).", "r²SCAN relaxation, 6 runs (76 to 81 atoms): 14 to 73 s each on 16 vCPUs (AMD EPYC).", "r²SCAN single point, 6 runs (76 to 81 atoms): 8 to 11 s each on 16 vCPUs (AMD EPYC).", "HSE06 single point, 6 runs (76 to 81 atoms): 17 to 24 s each on 16 vCPUs (AMD EPYC)."]}